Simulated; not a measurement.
{"property": "how strain changes a point defect's energies", "host": "zinc-blende BN", "formula": "BN", "defect": "C on a site of B paired with C on a site of N", "symbol": "C_B–C_N", "method": "Plane-wave PAW DFT, in a supercell of 256 sites with one k-point away from Γ, Gaussian smearing of 0.01 eV and no symmetry, at 0 K and without vibrations, dispersion or spin–orbit coupling. Each charge starts from its own lowest site, structure and spin, which a search of many sites, rebonded shapes and random moves had found in r²SCAN and HSE06, without strain and with an older build. HSE06 relaxed the atoms to 0.005 eV/Å without strain, and to 0.01 at each strain of the series. DD-r²SCAN and r²SCAN each moved the atoms again, without strain. Each method has its own lattice and elastic constants, and its cutoff's middle is 510 eV in HSE06, 570 eV in DD-r²SCAN and 570 eV in r²SCAN. DD-r²SCAN is a dielectric-dependent global hybrid on r²SCAN, whose 22.4% of exact exchange is the inverse of r²SCAN's optical permittivity. G₀W₀ gives only the slope of the host's gap, on r²SCAN's orbitals and lattice and among 6×6×6 k-points. Each relaxed cell was searched for lower electronic states, with an open shell's net spin held. A strained one starts from the unstrained structure and magnetic order, so another form may come lower under strain. Dipoles come from the stress less the perfect supercell's, averaged over the defect's own symmetry. Charged formation energies have Kumagai and Oba's correction, with r²SCAN's static permittivity and its slope in the strain. Their dipoles take the band edge's own slope, in place of the program's estimated offset.", "known_error": "Against measurements, and as a share of their mean size, HSE06 missed the volumes of 12 dopants in Si, Ge, GaAs and diamond by 20% on average, the pressure shifts of 16 levels in Si, Ge, GaAs and InP by 19%, and the traceless dipoles of 6 defects in Si and diamond by 26%, with every clear sign right. Most of those levels' shifts are largely the band's own. No other host was checked, and so no oxide or nitride.", "definitions": "Strain and stress are positive in tension. The conventional cell's a lies along x and its b in the plane of x and y, and tensors are listed as xx, yy, zz, yz, xz and xy. The elastic dipole is minus the formation energy's slope in the strain, with the atoms' chemical potentials fixed. The relaxation volume is that energy's slope in the pressure, where 1 Å³ is 6.24 meV/GPa. It's the crystal's change of volume at a fixed number of sites. An atom's listed neighbours are only its nearest, and may leave out bonds that are over about a tenth longer. A charged defect's values depend on where its electrons go, and have the Fermi level tied to the valence band's top unless they name the conduction band. Where a strain splits either edge, dipoles and slopes take its mean, while the series takes the highest valence state and the lowest conduction one. Under biaxial strain the crystal is a film on the named plane with a free face, and under uniaxial stress a bar along the named direction with free sides, both by linear elasticity. Slopes are for the printed orientation under each equivalent plane or direction. The series takes at each sign the one that lowers the energy most, as if the defect could turn. Each charge is oriented and turned by itself, so the difference of two charges' printed slopes needn't be a level's.", "notes": [], "host_crystal": {"space_group": "F-43m", "a_b_c_Å": {"HSE06": [3.596, 3.596, 3.596], "DD-r²SCAN": [3.592, 3.592, 3.592], "r²SCAN": [3.61, 3.61, 3.61]}, "volume_per_atom_Å3": {"HSE06": 5.81, "DD-r²SCAN": 5.79, "r²SCAN": 5.88}, "bulk_modulus_GPa": {"HSE06": 404, "DD-r²SCAN": 411, "r²SCAN": 390}, "elastic_constants_in_HSE06_GPa": {"C11": 841, "C12": 186, "C44": 482}, "band_gap_eV": {"HSE06": 5.8, "DD-r²SCAN": 6.7, "r²SCAN": 5.0}, "gap_under_pressure_meV_per_GPa": {"HSE06": 3.3, "DD-r²SCAN": 3.8, "r²SCAN": 3.3, "G₀W₀": 5.0}, "dipole_to_add_per_unit_charge_for_the_conduction_band_in_HSE06_eV": [1.3, 1.3, 1.3, 0.0, 0.0, 0.0]}, "states": [{"charge": 1, "net_spin_μB": 1, "structure_in_HSE06": {"point_group_within_0.04_Å": "m", "in_words": "One C has 1 C at 1.49 Å and 3 N at 1.51 Å, and lies on a site of B, which in the perfect crystal has 4 neighbours at a mean 1.56 Å. One C has 1 C at 1.49 Å, 2 B at 1.59 Å and 1 B at 1.75 Å, and lies on a site of N, which in the perfect crystal has 4 neighbours at a mean 1.56 Å. The largest moments, in μB, are 0.32 on C and 0.10 on B.", "nearest_atoms_Å": ["C 0.42 0.46 -0.42", "C -0.42 -0.46 0.42", "N 0.45 -1.32 1.29", "N -1.29 -1.32 -0.45", "N -1.29 0.42 1.29", "B 1.43 1.35 0.43", "B -0.43 1.35 -1.43", "B 1.46 -0.49 -1.46"]}, "Bader_charges_and_volumes_in_HSE06": "C +0.81 e and 4.4 Å³; C -1.38 e and 9.2 Å³; the perfect host's B +2.24 e and 1.5 Å³; the perfect host's N -2.24 e and 10.1 Å³", "elastic_dipole_eV": {"HSE06": [2.8, -0.7, 2.8, -1.5, 0.1, 1.5], "DD-r²SCAN": [3.1, -0.4, 3.1, -1.3, -0.1, 1.3], "r²SCAN": [2.6, -1.0, 2.6, -1.5, 0.5, 1.5]}, "relaxation_volume_Å3": {"HSE06": 0.6, "DD-r²SCAN": 0.7, "r²SCAN": 0.6}, "relaxation_volume_with_the_Fermi_level_at_the_conduction_band_Å3": {"HSE06": 1.2, "DD-r²SCAN": 1.3, "r²SCAN": 1.1}, "slopes_of_the_formation_energy": {"meV_per_%_of_biaxial_strain": {"(0 0 1), (1 0 0)": {"HSE06": -8, "DD-r²SCAN": -13, "r²SCAN": -5}, "(0 1 0)": {"HSE06": -59, "DD-r²SCAN": -64, "r²SCAN": -56}}, "meV_per_%_of_strain_under_uniaxial_stress": {"[1 1 0], [0 1 -1]": {"HSE06": -19, "DD-r²SCAN": -19, "r²SCAN": -17}, "[1 -1 0], [0 1 1]": {"HSE06": 10, "DD-r²SCAN": 6, "r²SCAN": 12}, "[1 0 -1]": {"HSE06": -29, "DD-r²SCAN": -33, "r²SCAN": -23}, "[1 0 1]": {"HSE06": -31, "DD-r²SCAN": -31, "r²SCAN": -33}}}}, {"charge": 0, "net_spin_μB": 0, "structure_in_HSE06": {"point_group_within_0.04_Å": "3m", "in_words": "One C has 1 C at 1.49 Å and 3 N at 1.52 Å, and lies on a site of B, which in the perfect crystal has 4 neighbours at a mean 1.56 Å. One C has 1 C at 1.49 Å and 3 B at 1.58 Å, and lies on a site of N, which in the perfect crystal has 4 neighbours at a mean 1.56 Å.", "nearest_atoms_Å": ["C -0.43 0.43 -0.43", "C 0.43 -0.43 0.43", "N -1.31 -0.43 -1.31", "N -1.31 1.31 0.43", "N 0.43 1.31 -1.31", "B -0.45 -1.36 1.36", "B 1.36 0.45 1.36", "B 1.36 -1.36 -0.45"]}, "Bader_charges_and_volumes_in_HSE06": "C +0.77 e and 4.4 Å³; C -1.75 e and 9.5 Å³", "elastic_dipole_eV": {"HSE06": [0.5, 0.5, 0.5, 0.1, -0.1, 0.1], "DD-r²SCAN": [0.5, 0.5, 0.5, 0.1, -0.1, 0.1], "r²SCAN": [0.7, 0.7, 0.7, 0.1, -0.1, 0.1]}, "relaxation_volume_Å3": {"HSE06": 0.2, "DD-r²SCAN": 0.2, "r²SCAN": 0.3}, "slopes_of_the_formation_energy": {"meV_per_%_of_biaxial_strain": {"(0 0 1), (0 1 0), (1 0 0)": {"HSE06": -7, "DD-r²SCAN": -9, "r²SCAN": -11}}, "meV_per_%_of_strain_under_uniaxial_stress": {"[1 1 0], [1 0 -1], [0 1 1]": {"HSE06": -5, "DD-r²SCAN": -5, "r²SCAN": -7}, "[1 -1 0], [0 1 -1], [1 0 1]": {"HSE06": -3, "DD-r²SCAN": -3, "r²SCAN": -4}}}}], "levels": [{"transition": "(+1/0)", "notes": ["In r²SCAN it lies outside the gap."], "above_the_valence_band_eV": {"HSE06": 0.07, "DD-r²SCAN": 0.45, "r²SCAN": -0.25}, "growth_of_its_distance_from_the_valence_band_meV_per_GPa": {"HSE06": -3, "DD-r²SCAN": -3, "r²SCAN": -2}, "growth_of_its_distance_from_the_conduction_band_meV_per_GPa": {"HSE06": 6, "DD-r²SCAN": 7, "r²SCAN": 5}}], "agreement_of_the_methods": "Each of the defect's volumes and slopes has 3 methods. Of the 10 that aren't close to zero, they agree on every sign, and their range is a median 25% of the largest size.", "series_in_HSE06": {"hydrostatic_pressure": {"volume_change_%": [-1.5, 0.0, 1.5], "pressure_GPa": [6.24, 0.0, -5.89], "band_gap_eV": [5.824, 5.805, 5.784], "charge_+1": {"change_in_formation_energy_meV": [24, 0, -25], "the_same_at_the_conduction_band_meV": [44, 0, -45], "mean_distance_from_C_to_its_1_nearest_C_Å": [1.486, 1.492, 1.498]}, "charge_0": {"change_in_formation_energy_meV": [7, 0, -7], "mean_distance_from_C_to_its_1_nearest_C_Å": [1.487, 1.494, 1.5]}, "(+1/0)_above_the_valence_band_eV": [0.055, 0.072, 0.09]}, "biaxial_strain_on_(0 0 1)_unless_another_is_named": {"strain_%": [-2.0, -1.0, 0.0, 1.0, 2.0], "stress_GPa": [-20.32, -9.8, 0.0, 9.12, 17.6], "volume_change_per_unit_strain": 1.56, "band_gap_eV": [5.566, 5.687, 5.805, 5.522, 5.257], "rise_of_the_valence_top_beyond_its_mean_slope_meV": [110, 52, 0, 95, 186], "what_spin–orbit_coupling_would_add_to_that_rise_meV": [-1, -1, 0, -8, -7], "charge_+1": {"plane": ["(0 0 1)", "(0 0 1)", null, "(0 1 0)", "(0 1 0)"], "change_in_formation_energy_meV": [57, 42, 0, 33, 58], "the_same_at_the_conduction_band_meV": [-181, -76, 0, -249, -490], "mean_distance_from_C_to_its_1_nearest_C_Å": [1.48, 1.486, 1.492, 1.498, 1.504]}, "charge_0": {"change_in_formation_energy_meV": [18, 8, 0, -6, -11], "mean_distance_from_C_to_its_1_nearest_C_Å": [1.48, 1.487, 1.494, 1.501, 1.508]}, "(+1/0)_above_the_valence_band_eV": [0.033, 0.038, 0.072, 0.032, 0.003]}, "uniaxial_stress_along_[1 1 0]_unless_another_is_named": {"strain_%": [-1.0, 0.0, 1.0], "stress_GPa": [-9.84, 0.0, 9.25], "volume_change_per_unit_strain": 0.79, "band_gap_eV": [5.718, 5.805, 5.655], "rise_of_the_valence_top_beyond_its_mean_slope_meV": [53, 0, 47], "what_spin–orbit_coupling_would_add_to_that_rise_meV": [-7, 0, -7], "charge_+1": {"direction": ["[1 -1 0]", null, "[1 0 1]"], "change_in_formation_energy_meV": [27, 0, 17], "the_same_at_the_conduction_band_meV": [-59, 0, -133], "mean_distance_from_C_to_its_1_nearest_C_Å": [1.493, 1.492, 1.492]}, "charge_0": {"direction": ["[1 -1 0]", null, "[1 1 0]"], "change_in_formation_energy_meV": [3, 0, -4], "mean_distance_from_C_to_its_1_nearest_C_Å": [1.487, 1.494, 1.494]}, "(+1/0)_above_the_valence_band_eV": [0.048, 0.072, 0.051]}}, "run_times": ["HSE06 relaxation and search for lower states of the perfect supercell, in the DFT code (256 atoms): 29 s on one H200.", "HSE06 relaxation and search for lower states, in the DFT code, 2 runs (256 atoms): 28 to 47 s each on one H100.", "HSE06 relaxations and searches for lower states under strain of the perfect supercell, in the DFT code, 2 runs (256 atoms): 44 to 54 s each on one H100.", "HSE06 relaxations and searches for lower states under strain of the perfect supercell, in the DFT code, 4 runs (256 atoms): 42 to 103 s each on one H200.", "HSE06 relaxations and searches for lower states under strain, in the DFT code, 2 runs (256 atoms): 152 to 209 s each on one H100.", "DD-r²SCAN relaxation and search for lower states of the perfect supercell, in the DFT code (256 atoms): 29 s on one H200.", "DD-r²SCAN relaxation and search for lower states, in the DFT code, 2 runs (256 atoms): 33 to 41 s each on one H100.", "r²SCAN relaxation and search for lower states of the perfect supercell, in the DFT code (256 atoms): 100 s on 8 vCPUs (AMD EPYC).", "r²SCAN relaxation and search for lower states, in the DFT code, 2 runs (256 atoms): 128 to 315 s each on 8 vCPUs (AMD EPYC 9755)."]}